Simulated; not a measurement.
{"property": "nucleation of a metal on a surface: a small cluster, flat against heaped", "metal": "Al", "atoms": 5, "substrate": "hydroxylated α-Al₂O₃(0001), with 15.3 bridging OH per nm²", "series": ["Al clusters on hydroxylated α-Al₂O₃(0001), with 15.3 bridging OH per nm², by the number of atoms", "Clusters of 5 atoms on hydroxylated α-Al₂O₃(0001), with 15.3 bridging OH per nm², by the metal", "Clusters of 5 Al atoms, by the substrate"], "slab": "The slab was cut from the bulk crystal, with 4 Al–O₃–Al layers, of which the lowest is held. Each outer Al was replaced by three H. Its back is bare and relaxed. Its cell has 154 atoms.", "method": "Plane-wave PAW DFT, with a dipole correction, a 2×2 k-mesh and 0.03 eV of Gaussian smearing, from which the energies are extrapolated to none. r²SCAN+rVV10 (cutoff 570 eV) chose the structures. PBEsol (510 eV) and rev-vdW-DF2 (510 eV) relaxed those again wherever they give a value, with no wider search. All are on r²SCAN+rVV10's lattice. In the DFT code each final energy had a search for lower electronic states with collinear spins, which doesn't try every magnetic order. There is no spin–orbit, zero-point or thermal term, and no vibrations were calculated. The free atom is in each method's lowest state, which needn't be the real atom's.", "search": "The learned potentials PET-MAD-S v1.6.0 and PET-OMat-S v1.0.0 (with D3) and a third one relaxed 490 random, grown and altered starts, and any that split or came within 4.3 Å of its periodic image was dropped. r²SCAN+rVV10 at 450 eV on a 1×1 k-mesh shifted off Γ began to relax 20 of their low structures, and went on with 9, of which 4 had the full settings. A potential also chose some of the relaxations' steps, but every structure here ends on DFT's own forces (at most 0.06 eV/Å, or 0.08 in the other relaxed methods). In PBEsol the lone adatom is a lower one, at another site or spin than the one that is printed, from a separate search for its diffusion in the same cell. The clusters had no such search, so that is left out of the agreement on the binding's sign.", "definitions": "A cluster is heaped if an atom sits on top of others, or stands over 1.2 Å above one and clearly further from the slab, so an upright one counts. Any other is called flat, and can be tilted, puckered or even three-dimensional. Either may be a saddle. One under which a bond of the slab has parted counts apart, as reacted. Reactions, alloying and defects weren't searched for. But for their difference, the energies are of the lower of flat and heaped, and a positive binding is a gain.", "known_errors": "This method missed our own marks against measurements. In r²SCAN+rVV10, dimers' binding on metals had a median error of 47% (0.09 eV; always guessing the measured median gives 34%), too strong in 6 of 14, with the right sign in 10 of 11 changes over 0.1 eV. Lone atoms' binding, nearly all on metals, had a median error of 26% (0.53 eV; always guessing the measured median gives 15%), too strong in 21 of 26, with the right sign in 48 of 62 changes over 0.1 eV. Whether the flat cluster of six is the lower gave the observed wetting in 50 of 59 pairs, and wrongly said 'wets' in 9 and 'does not wet' in 0, while guessing that metals alone are wetted gets 50. No nitride, silica or passivated face was among these. A search of twice the effort from another seed, on 25 random pairs of this sort, ended over 0.1 eV lower for 8 of 129 structures and as much higher for 1 (by at most 1.2 eV, or 11% of that one's binding against free atoms). It found 6 forms that the first hadn't, and missed 3. With a denser mesh (and a metal one layer thicker) or a wider sheet, the binding per atom of 12 clusters of four against free atoms moved by at most 0.09 eV (2%). Heaped less flat moved by at most 0.11 eV (10% of its mean size), but for one case whose new search missed the lowest heap, by 2.0 eV.", "doubts": ["Some of these results are doubtful; see the notes after them."], "energies_eV": {"heaped less flat, for the whole cluster (positive if flat is lower)": {"r²SCAN+rVV10": -1.29, "PBEsol": -1.05, "rev-vdW-DF2": -1.04}, "binding per atom, against lone adatoms": {"r²SCAN+rVV10": 1.18, "PBEsol": 1.16, "rev-vdW-DF2": 1.05}, "binding of the last atom, against a lone adatom": {"r²SCAN+rVV10": 1.98, "PBEsol": 1.98, "rev-vdW-DF2": 1.87}, "energy per atom over the bulk metal": {"r²SCAN+rVV10": 1.24, "PBEsol": 1.27, "rev-vdW-DF2": 1.07}, "binding per atom, against free atoms": {"r²SCAN+rVV10": 2.5, "PBEsol": 2.54, "rev-vdW-DF2": 2.28}, "binding against two clusters, of 3 and 2 atoms": {"r²SCAN+rVV10": 2.72, "PBEsol": 2.74, "rev-vdW-DF2": 2.55}}, "agreement_on_the_sign": {"heaped less flat, for the whole cluster (positive if flat is lower)": "all 3 methods agree", "binding per atom, against lone adatoms": "all 2 methods agree"}, "reacted_over_the_lowest_intact_in_r²SCAN+rVV10_eV": -1.02, "structures_in_r²SCAN+rVV10": {"surface_cell_ang": [[12.58, 0.0], [-6.29, 10.89]], "flat": {"shape": "planar", "raised_atoms": 0, "distances_between_neighbours_ang": [2.67, 2.67, 2.7, 2.7, 2.73, 2.74, 2.77], "each_atom's_nearest_in_the_slab_ang": ["O 2.08, H 2.39", "O 2.25, H 2.52", "O 2.15, H 2.46", "O 2.23, H 2.55", "O 2.10, H 2.40"], "heights_over_the_clean_slab's_highest_atom_but_H_ang": [2.04, 2.22, 2.15, 2.23, 2.15], "largest_move_of_a_slab_atom_but_H_ang": 0.15, "bader_charge_e": 0.68, "atoms'_Hirshfeld_moments_muB": [0.1, 0.0, 0.3, 0.1, 0.2], "moment_of_the_cell_muB": 1.0, "highest_filled_and_lowest_empty_level_on_the_mesh_from_the_vacuum_eV": [-3.99, -3.3], "binding_within_the_cluster_lifted_off_and_frozen_eV": 8.96, "binding_of_that_frozen_cluster_to_the_slab_eV": 2.26, "distance_to_its_periodic_image_ang": 7.4, "atoms_from_its_middle_ang": ["Al -0.94 0.29 -0.12", "Al -1.74 -2.26 0.06", "Al 0.93 -1.72 0.00", "Al -0.03 2.83 0.08", "Al 1.77 0.85 -0.01"], "nearest_slab_atoms_ang": ["O -0.80 0.26 -2.19", "O 1.91 0.91 -2.11", "O 0.93 -1.79 -2.15", "O 0.09 2.88 -2.15", "O -1.61 -2.22 -2.19", "H -1.70 0.61 -2.36", "H 2.43 0.09 -2.19", "H 1.81 -1.40 -2.28", "H -1.44 -3.18 -2.27", "H 0.83 3.52 -2.23", "H -1.38 4.68 -1.27", "H -2.35 2.53 -1.28", "H -4.04 -3.00 -1.25", "H 2.84 3.13 -1.29", "H -2.65 -4.66 -1.25", "H -3.57 -0.14 -1.28", "H 2.95 -3.59 -1.28", "H 3.76 -1.39 -1.28", "H 0.30 -4.50 -1.26", "H 1.12 5.64 -1.25", "O -2.47 2.45 -2.25", "O -3.53 -0.22 -2.24"]}, "heaped": {"shape": "three-dimensional", "raised_atoms": 4, "distances_between_neighbours_ang": [2.55, 2.55, 2.59, 2.61, 2.62, 2.83, 2.84, 3.31], "each_atom's_nearest_in_the_slab_ang": ["H 2.78, H 2.94, H 3.09, O 3.20", "O 1.93, O 1.95, O 1.97", "O 3.92", "H 2.86, H 3.25, H 3.28", "H 2.61, H 2.78"], "heights_over_the_clean_slab's_highest_atom_but_H_ang": [2.97, 1.29, 3.79, 3.19, 3.23], "largest_move_of_a_slab_atom_but_H_ang": 0.24, "bader_charge_e": 0.41, "atoms'_Hirshfeld_moments_muB": [0.1, 0.1, 0.3, 0.1, 0.4], "moment_of_the_cell_muB": 1.0, "highest_filled_and_lowest_empty_level_on_the_mesh_from_the_vacuum_eV": [-4.09, -3.1], "binding_within_the_cluster_lifted_off_and_frozen_eV": 8.87, "binding_of_that_frozen_cluster_to_the_slab_eV": 3.65, "distance_to_its_periodic_image_ang": 8.7, "atoms_from_its_middle_ang": ["Al -0.26 -1.67 0.07", "Al 1.16 0.12 -1.60", "Al 1.62 -0.05 0.90", "Al -0.29 1.63 0.30", "Al -2.24 -0.03 0.34"], "nearest_slab_atoms_ang": ["O 0.17 -0.81 -2.98", "O 0.97 1.54 -2.93", "O 2.59 -0.33 -2.89", "H 0.33 -1.78 -2.96", "H 0.06 1.91 -2.92", "H 3.36 0.28 -2.85", "H -1.89 1.08 -2.01", "Al 1.25 0.15 -4.37", "H -2.36 -1.56 -1.98", "H -1.00 -3.39 -1.99", "H -4.24 0.87 -2.00", "H -0.64 3.92 -2.01", "H 1.99 -3.12 -2.00", "O -1.76 1.15 -2.98"]}, "reacted": {"shape": "three-dimensional", "distances_between_neighbours_ang": [2.49, 2.5, 2.56, 2.58, 2.59, 3.05, 3.15, 3.24], "each_atom's_nearest_in_the_slab_ang": ["H 1.63", "O 1.77, O 1.92, O 1.95", "O 3.88", "O 3.01, H 3.06, H 3.35, H 3.42", "H 2.78"], "heights_over_the_clean_slab's_highest_atom_but_H_ang": [2.99, 1.21, 3.69, 2.94, 3.61], "slab_bonds_parted": {"H–O": 1}, "largest_move_of_a_slab_atom_but_H_ang": 0.23, "bader_charge_e": 1.78, "atoms'_Hirshfeld_moments_muB": [0.1, 0.0, 0.1, 0.5, 0.1], "moment_of_the_cell_muB": 1.0, "highest_filled_and_lowest_empty_level_on_the_mesh_from_the_vacuum_eV": [-4.39, -3.19], "distance_to_its_periodic_image_ang": 8.9, "atoms_from_its_middle_ang": ["Al 0.55 -1.77 0.10", "Al 1.30 0.59 -1.68", "Al 1.10 0.57 0.80", "Al -1.16 1.52 0.05", "Al -1.79 -0.90 0.72"], "nearest_slab_atoms_ang": ["H 1.29 -3.13 -0.42", "O 0.37 -0.14 -2.99", "O 1.31 2.21 -2.71", "O 2.80 0.18 -2.85", "H 0.57 2.81 -2.51", "H 3.57 0.79 -2.82", "Al 1.41 0.62 -4.34", "H -2.04 -1.19 -2.03", "H 2.19 -2.70 -2.01", "O -1.69 1.68 -2.91", "H -1.10 2.45 -2.86", "H 0.02 -2.35 -2.90", "Al -1.21 0.16 -3.78"]}}, "lone_adatom": {"binding_against_the_free_atom_eV": {"r²SCAN+rVV10": 1.32, "PBEsol": 1.38, "rev-vdW-DF2": 1.23}, "in_r²SCAN+rVV10": {"each_atom's_nearest_in_the_slab_ang": ["O 1.96"], "heights_over_the_clean_slab's_highest_atom_but_H_ang": [1.98], "largest_move_of_a_slab_atom_but_H_ang": 0.11, "bader_charge_e": 0.26, "atoms'_Hirshfeld_moments_muB": [0.6], "moment_of_the_cell_muB": 1.0, "highest_filled_and_lowest_empty_level_on_the_mesh_from_the_vacuum_eV": [-3.02, -2.02]}}, "free_atom's_unpaired_electrons": {"r²SCAN+rVV10": 1.0, "PBEsol": 1.0, "rev-vdW-DF2": 1.0, "HSE06+D3(BJ)": 1.0}, "bulk_metal_cohesive_energy_eV": {"r²SCAN+rVV10": 3.74, "PBEsol": 3.81, "rev-vdW-DF2": 3.35}, "clean_slab_in_r²SCAN+rVV10": {"band_edges_from_the_vacuum_on_a_3x3_mesh_through_Gamma_eV": [-5.57, -0.57]}, "other_runs": "Those of the lone adatom, the clean slab and the other references are in this pair's record of two atoms, and each smaller cluster's in its own.", "notes_on_the_results": {"doubts": ["Under the heaped cluster of 4, a slab atom over 4.5 Å away moved by 1.4 Å, so its energy may include a change of the surface itself.", "Under the flat cluster, a slab atom over 4.5 Å away moved by 1.5 Å, so its energy may include a change of the surface itself.", "The lone adatom is only metastable. A separate search found one that stretches or opens a bond of the surface, and is more strongly bound by 2.10 eV in r²SCAN+rVV10 (61% of its binding), 1.74 eV in PBEsol (56% of its binding) and 1.82 eV in rev-vdW-DF2 (60% of its binding).", "With 3 and 5 Al a reacted structure lies lower in r²SCAN+rVV10, so the intact ones that the energies use are only metastable."]}, "run_times": ["relaxations with a learned potential, and not DFT, 5 runs (159 atoms): 2 to 30 s each on one shared H100.", "search for a cluster's structures on the learned potential PET-MAD-S v1.6.0 (159 atoms): 1,209 s on 8 vCPUs (Intel Xeon).", "search for a cluster's structures on the learned potential PET-OMat-S v1.0.0 (159 atoms): 1,066 s on 8 vCPUs (Intel Xeon).", "r²SCAN+rVV10 points of a first look at a cluster, in the DFT code, 6 runs (159 atoms): 87 to 371 s each on 8 vCPUs (AMD EPYC, Intel Xeon).", "r²SCAN+rVV10 points of a first look at a cluster (first steps chosen on PET-MAD-S v1.6.0, corrected to them), in the DFT code, 9 runs (159 atoms): 117 to 351 s each on 8 vCPUs (AMD EPYC, AMD EPYC 9755, Intel Xeon).", "r²SCAN+rVV10 points of a first look at a cluster (first steps chosen on PET-OMat-S v1.0.0, corrected to them), in the DFT code, 5 runs (159 atoms): 135 to 438 s each on 8 vCPUs (AMD EPYC, Intel Xeon).", "r²SCAN+rVV10 points that relax a cluster (first steps chosen on PET-OMat-S v1.0.0, corrected to them), in the DFT code, 2 runs (159 atoms): 270 to 322 s each on 8 vCPUs (AMD EPYC, AMD EPYC 9755).", "r²SCAN+rVV10 points that relax a cluster (first steps chosen on PET-MAD-S v1.6.0, corrected to them), in the DFT code, 3 runs (159 atoms): 270 to 1,191 s each on 8 vCPUs (AMD EPYC, Intel Xeon).", "r²SCAN+rVV10 points that relax a cluster, in the DFT code, 4 runs (159 atoms): 66 to 192 s each on 8 vCPUs (AMD EPYC, AMD EPYC 9755, Intel Xeon).", "r²SCAN+rVV10 points that relax a cluster, with the search for lower states (first steps chosen on PET-OMat-S v1.0.0, corrected to them), in the DFT code (159 atoms): 822 s on 16 vCPUs (Intel Xeon).", "r²SCAN+rVV10 points that relax a cluster, with the search for lower states, in the DFT code, 3 runs (159 atoms): 643 to 1,168 s each on 16 vCPUs (AMD EPYC, Intel Xeon).", "PBEsol points that relax a cluster, with the search for lower states (first steps chosen on PET-OMat-S v1.0.0, corrected to them), in the DFT code (159 atoms): 862 s on 16 vCPUs (AMD EPYC 9755).", "rev-vdW-DF2 points that relax a cluster, with the search for lower states (first steps chosen on PET-OMat-S v1.0.0, corrected to them), in the DFT code (159 atoms): 488 s on 16 vCPUs (Intel Xeon).", "r²SCAN+rVV10 single points of a cluster lifted off its slab, with the search for lower states, in the DFT code, 2 runs (5 atoms): 153 to 166 s each on 8 vCPUs (AMD EPYC 9755).", "PBEsol points that relax a cluster, with the search for lower states, in the DFT code (159 atoms): 496 s on 16 vCPUs (Intel Xeon 6975P-C).", "rev-vdW-DF2 points that relax a cluster, with the search for lower states, in the DFT code (159 atoms): 936 s on 16 vCPUs (Intel Xeon)."]}